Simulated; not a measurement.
{"material": "Pm-3m TbHg(100) on I-42m Cu₂ZnSiTe₄(001)", "family": "metals on semiconductors and insulators", "design": {"substrate": "Cu2ZnSiTe4", "film": "TbHg", "fit": 1}, "method": "One abrupt interface between two stoichiometric slabs in vacuum, at 0 K, with the film strained to the substrate. Indices are on the axes of each space group's standard setting. Each crystal was relaxed beforehand in r²SCAN+rVV10 in VASP. The learned potential PET-MAD ranked its faces and endings, and with D3 chose the arrangement, and but for magnetic metals and some other magnets set the film's thinning and inner displacements and each slab's far face, which DFT holds as they are. r²SCAN+rVV10 in our DFT code (PAW, 480 eV, dipole correction) relaxed up to 6 Å on each side of the interface, and the same atoms of each slab alone, for up to three pairs of endings. The values are those of the pair with the highest work of separation less the cost of its two cuts, which is the potential's less what the bare slabs gain in DFT. Band edges are those of the unstrained bulk crystals in HSE06, plus any spin–orbit shift from r²SCAN in VASP, lined up by the atoms' potentials in each slab's middle, and followed to the interface along any field there.", "check_against_measurements": {"summary": "The barriers were compared with published measurements on 249 pairs, whatever face was measured and with a pair's two barriers related by its measured gap, and were 0.45 eV off for electrons and 0.53 for holes (root mean square), with the largest misses on wide gaps. Their differences between two substrates under one metal beat predicting none, though for electrons only narrowly without the gaps of over 5 eV, but those between two metals on one substrate didn't: they were 0.44 eV off against 0.38, though 70% of those measured at 0.2 eV or more had the right sign. The works were compared with those of 62 pairs, mostly from liquid drops on ceramics or glass and then raised by 28% (the median by which the solid metals' calculated surface energies exceed their liquids' measured surface tensions), and were 0.76 J/m² too high on average, most of all on nitrides, SiC and diamond, and their differences were worse than predicting none (1.04 against 0.54 J/m²). The dipole is unchecked. Where two metals' barriers were calculated to differ by 0.65 eV or more, the measured difference was typically a third of that, so a ranking of metals is the calculation's, and may not hold in real contacts. The 25 electron barriers that were calculated at 0.6 eV or less, with 1.5 eV or more for holes, were 0.5 eV too low on average. About a fifth of the library was added after this comparison: most of its magnets, ordered alloys and semimetals, every crystal of over 24 atoms, and those with Pr, Nd or a noble gas. Eleven electron barriers with those metals, seven of them Cr's, were then 0.77 eV off, or 0.43 without Cr on BN, which was 2.2 eV too low. Three more were stopped unfinished.", "properties": {"electron barrier": {"bar": "missed, with an error in a change of substrate of 0.63 eV, against a bar of 0.40 and 1.31 for predicting no change", "least_change_taken_as_resolved": "0.65 eV"}, "hole barrier": {"bar": "missed, with an error in a change of substrate of 0.80 eV, against a bar of 0.40 and 1.71 for predicting no change", "least_change_taken_as_resolved": "0.8 eV"}}, "failed": {"a barrier's change between two metals on one substrate": "an error of 0.44 eV, against a bar of 0.40 and 0.38 for predicting no change", "work of separation": "an error in a change of 1.04 J/m², against a bar of 0.45 and 0.54 for predicting no change"}}, "warnings": ["The 4f electrons of Tb are held in the core, as for a trivalent atom, by pslibrary's PAW files with an added f projector that was set by agreement with VASP.", "Nothing tests how far the two crystals would react in time, or whether this interface could be grown. Other faces, endings or oxygen contents can give very different values."], "caution": "Some of these results are doubtful; see the notes after them.", "substrate": {"formula": "Cu2ZnSiTe4", "space_group": "I-42m", "lattice_lengths_A": [5.952, 5.952, 11.845], "face": "(001)", "cells_in_the_ending": 1, "outer_planes_before_relaxing": "Cu, Te₂ at 1.4 Å, ZnSi at 3.0 Å (the cut goes through a plane of Cu₂, and leaves it partly filled, with Cu)", "on_the_relaxed_bare_face": "each element's outermost atom lies at a depth of 0.0 Å for Cu, 0.2 Å for Te, 1.7 Å for Zn and 1.8 Å for Si", "hse06_gap_eV": 0.88, "r2scan_rvv10_gap_without_spin_orbit_coupling_eV": 0.5, "spin_orbit_coupling_included": true, "bare_ionisation_energy_eV": 4.72, "bare_electron_affinity_eV": 3.84}, "film": {"formula": "TbHg", "space_group": "Pm-3m", "lattice_lengths_A": [3.695, 3.695, 3.695], "face": "(100)", "cells_in_the_ending": 1, "outer_planes_before_relaxing": "Tb, Hg at 1.8 Å", "on_the_relaxed_bare_face": "each element's outermost atom lies at a depth of 0.0 Å for Tb and 1.4 Å for Hg", "note": "The lattice lengths are the unstrained crystal's, and the bare levels the strained film's.", "bare_work_function_eV": 3.32}, "fit": "5 cells of TbHg(100) on 2 of Cu₂ZnSiTe₄(001), with [02-1] along [110], in 70.9 Å² and 104 atoms; the film is strained by +1.9% and +1.9% in the plane and −2.2% along its normal", "values": {"electron_barrier_eV": 0.48, "hole_barrier_eV": 0.4, "work_of_separation_J_per_m2": 2.36, "shortest_distance_across_A": 2.72, "interface_dipole_eV": -1.0}, "standard_errors": {}, "definitions": {"electron_barrier_eV": "The substrate's conduction edge less the Fermi level.", "hole_barrier_eV": "The Fermi level less the substrate's valence edge.", "work_of_separation_J_per_m2": "The energy to part the interface into two relaxed slabs, with the film still strained.", "shortest_distance_across_A": "The shortest distance between an atom of the substrate and one of the film.", "interface_dipole_eV": "How far joining raises the film's levels against the substrate's, from where a common vacuum level puts them."}, "search": ["the learned potential PET-MAD, with D3's dispersion, relaxed 32 placings of 2 pairs of endings, and has a work of separation of 2.44 J/m² for this one", "Cu₂ZnSiTe₄ ends, before relaxing and in one cell of its face, in Cu, Te₂ at 1.4 Å, ZnSi at 3.0 Å (the cut goes through a plane of Cu₂, and leaves it partly filled, with Cu)", "TbHg ends, before relaxing and in one cell of its face, in Tb, Hg at 1.8 Å", "the potential has no spin, and was given Y in place of Tb"], "other_endings": [], "bonding": "shortest distance across 2.72 Å (Hg–Cu, the film's atom first); contacts within 1.17 times their covalent radii and 0.7 Å of both atoms' shortest: Hg–Cu 2.8 per nm² at 2.72–2.83 Å, Tb–Cu 11.3 per nm² at 2.86–2.97 Å, Tb–Te 19.8 per nm² at 3.05–3.54 Å, Tb–Si 1.4 per nm² at 3.35 Å", "structure": {"cell_A": [[5.952, 5.952, 0.0], [-5.952, 5.952, 0.0], [0.0, 0.0, 50.4]], "symbols": "Cu Te Te Zn Si Te Te Cu Cu Te Te Zn Si Te Te Cu Cu Te Te Zn Si Te Te Cu Cu Te Te Zn Si Te Te Cu Cu Te Te Zn Si Te Te Cu Cu Te Te Zn Si Te Te Cu Cu Te Te Zn Si Te Te Cu Cu Te Te Zn Si Te Te Cu Hg Tb Hg Tb Hg Tb Hg Tb Hg Tb Hg Tb Hg Tb Hg Tb Hg Tb Hg Tb Hg Tb Hg Tb Hg Tb Hg Tb Hg Tb Hg Tb Hg Tb Hg Tb Hg Tb Hg Tb", "substrate_atoms": 64, "positions_from_the_learned_potential_A": [[2.96, 5.99, 7.19], [1.22, 4.36, 7.32], [-1.2, 7.56, 7.32], [-2.98, 8.92, 8.82], [5.95, 5.95, 8.9], [4.49, 4.51, 10.42], [-4.49, 7.39, 10.42], [-0.0, 8.93, 11.85], [2.98, 5.95, 11.85], [-1.54, 7.49, 13.28], [1.54, 4.42, 13.28], [5.95, 5.95, 14.81], [2.98, 2.98, 14.81], [1.54, 1.54, 16.35], [4.42, 4.42, 16.35], [2.98, 5.95, 17.77], [-0.0, 8.93, 17.77], [1.44, 4.51, 19.2], [-1.44, 7.39, 19.2], [2.98, 2.98, 20.74], [5.95, 5.95, 20.74], [4.51, 4.51, 22.27], [1.44, 1.44, 22.27], [-0.0, 8.93, 23.7], [2.98, 5.95, 23.7], [-1.55, 7.49, 25.19], [1.57, 4.38, 25.24], [5.41, 5.45, 26.38], [-2.21, 9.63, 26.48], [-2.49, 8.99, 29.07], [0.04, 0.67, 28.74], [2.36, 6.04, 29.66], [-2.99, 5.99, 7.19], [1.22, 10.31, 7.32], [-1.2, 1.61, 7.32], [2.97, 8.92, 8.82], [-0.0, 5.95, 8.9], [-1.46, 4.51, 10.42], [1.46, 7.39, 10.42], [-0.0, 2.98, 11.85], [-2.98, 5.95, 11.85], [4.42, 7.49, 13.28], [1.54, 10.37, 13.28], [-0.0, 5.95, 14.81], [2.98, 8.93, 14.81], [1.54, 7.49, 16.35], [-1.54, 4.42, 16.35], [-2.98, 5.95, 17.77], [-0.0, 2.98, 17.77], [1.44, 10.46, 19.2], [4.51, 7.39, 19.2], [2.98, 8.93, 20.74], [-0.0, 5.95, 20.74], [-1.44, 4.51, 22.27], [1.44, 7.39, 22.27], [-0.0, 2.98, 23.7], [-2.98, 5.95, 23.7], [4.39, 7.5, 25.07], [-4.38, 4.43, 25.13], [-0.0, 5.94, 26.65], [-2.59, 3.3, 26.69], [1.5, 7.85, 27.94], [-0.86, 5.14, 29.09], [1.09, 10.03, 29.5], [-2.39, 8.64, 43.21], [-0.01, 7.45, 41.63], [-2.38, 8.64, 39.77], [-0.0, 7.45, 37.99], [-2.38, 8.64, 36.18], [0.03, 7.47, 34.36], [-2.38, 8.57, 32.72], [0.02, 7.61, 30.72], [2.37, 6.26, 43.21], [4.75, 5.07, 41.63], [2.38, 6.26, 39.77], [4.76, 5.07, 37.99], [2.38, 6.26, 36.18], [4.77, 5.03, 34.46], [2.33, 6.4, 32.42], [4.76, 5.08, 31.05], [-0.01, 1.49, 43.21], [-3.58, 6.26, 41.63], [0.0, 1.5, 39.77], [-3.57, 6.26, 37.99], [-0.0, 1.5, 36.18], [-3.64, 6.22, 34.36], [0.01, 1.52, 32.64], [-3.42, 6.32, 30.56], [-1.2, 5.07, 43.21], [1.18, 3.88, 41.63], [-1.19, 5.07, 39.77], [1.19, 3.88, 37.99], [-1.19, 5.07, 36.18], [1.21, 3.93, 34.44], [-1.24, 5.09, 32.7], [1.16, 3.82, 30.98], [1.18, 9.83, 43.21], [-2.39, 2.69, 41.63], [1.19, 9.83, 39.77], [-2.38, 2.69, 37.99], [1.19, 9.83, 36.18], [-2.38, 2.66, 34.28], [1.52, 9.86, 32.26], [-2.28, 2.6, 30.19]], "relaxed_positions_A": [[2.96, 5.99, 7.19], [1.22, 4.36, 7.32], [-1.2, 7.56, 7.32], [-2.98, 8.92, 8.82], [5.95, 5.95, 8.9], [4.49, 4.51, 10.42], [-4.49, 7.39, 10.42], [0.0, 8.93, 11.85], [2.98, 5.95, 11.85], [-1.54, 7.49, 13.28], [1.54, 4.42, 13.28], [5.95, 5.95, 14.81], [2.98, 2.98, 14.81], [1.54, 1.54, 16.35], [4.42, 4.42, 16.35], [2.98, 5.95, 17.77], [0.0, 8.93, 17.77], [1.44, 4.51, 19.2], [-1.44, 7.39, 19.2], [2.98, 2.98, 20.74], [5.95, 5.95, 20.74], [4.51, 4.51, 22.27], [1.44, 1.44, 22.27], [0.0, 8.93, 23.7], [2.98, 5.95, 23.7], [-1.55, 7.51, 25.16], [1.59, 4.37, 25.22], [5.46, 5.49, 26.42], [-2.17, 9.65, 26.47], [-2.41, 8.94, 29.03], [0.03, 0.91, 28.81], [2.19, 6.03, 29.69], [-2.99, 5.99, 7.19], [1.22, 10.31, 7.32], [-1.2, 1.61, 7.32], [2.97, 8.92, 8.82], [-0.0, 5.95, 8.9], [-1.46, 4.51, 10.42], [1.46, 7.39, 10.42], [0.0, 2.98, 11.85], [-2.98, 5.95, 11.85], [4.42, 7.49, 13.28], [1.54, 10.37, 13.28], [0.0, 5.95, 14.81], [2.98, 8.93, 14.81], [1.54, 7.49, 16.35], [-1.54, 4.42, 16.35], [-2.98, 5.95, 17.77], [0.0, 2.98, 17.77], [1.44, 10.46, 19.2], [4.51, 7.39, 19.2], [2.98, 8.93, 20.74], [0.0, 5.95, 20.74], [-1.44, 4.51, 22.27], [1.44, 7.39, 22.27], [0.0, 2.98, 23.7], [-2.98, 5.95, 23.7], [4.39, 7.5, 25.09], [-4.34, 4.42, 25.17], [0.0, 5.94, 26.58], [-2.61, 3.24, 26.78], [1.43, 7.81, 27.93], [-0.84, 5.15, 29.06], [1.03, 10.03, 29.48], [-2.4, 8.63, 43.1], [-0.01, 7.44, 41.52], [-2.38, 8.63, 39.66], [-0.01, 7.44, 37.88], [-2.39, 8.63, 36.07], [0.02, 7.49, 34.3], [-2.41, 8.57, 32.66], [-0.03, 7.62, 30.71], [2.36, 6.25, 43.1], [4.75, 5.06, 41.52], [2.38, 6.25, 39.66], [4.75, 5.06, 37.88], [2.37, 6.25, 36.07], [4.77, 5.01, 34.36], [2.26, 6.37, 32.39], [4.69, 5.14, 30.97], [-0.02, 1.48, 43.1], [-3.58, 6.25, 41.52], [-0.0, 1.49, 39.66], [-3.58, 6.25, 37.88], [-0.01, 1.49, 36.07], [-3.62, 6.2, 34.3], [-0.0, 1.46, 32.7], [-3.39, 6.26, 30.51], [-1.21, 5.06, 43.1], [1.18, 3.87, 41.52], [-1.19, 5.06, 39.66], [1.18, 3.87, 37.88], [-1.2, 5.06, 36.07], [1.2, 3.95, 34.34], [-1.2, 5.09, 32.67], [1.13, 3.62, 30.81], [1.17, 9.82, 43.1], [-2.39, 2.68, 41.52], [1.19, 9.82, 39.66], [-2.39, 2.68, 37.88], [1.18, 9.82, 36.07], [-2.38, 2.64, 34.16], [1.46, 9.86, 32.28], [-2.38, 2.66, 30.07]], "largest_force_eV_per_A": 0.057}, "notes_on_the_results": {"known_limit": "Against measurements of liquid metals on crystals with a gap, this method's works of separation did worse than predicting no change. They are those of ideal, clean faces, and can be many times the measured ones, above all on diamond, SiC and nitrides. Where our DFT code holds a lanthanide's 4f shell in the core, it uses pslibrary's PAW files with an added f projector. That projector was set by agreement with VASP, so a repeat in VASP isn't wholly independent. Our DFT code often warns that a k-mesh, which is shifted off Γ, lacks the crystal's symmetry. For 107 bulk crystals with that warning, the HSE06 gaps were within 0.1 eV of VASP's. Its effect on the slabs is untested. ", "warnings": ["Cu₂ZnSiTe₄'s bare levels, and so the dipole, are those of its partly filled plane, and may be far from a real surface's. So may the line-up, where the crystals hardly bond.", "The joined cell has rearranged, moving an atom of Cu in Cu₂ZnSiTe₄ by 3.8 Å, and another search could end elsewhere.", "The crystals have begun to react or mix, and the values include that. These atoms have lost at least half of their shortest bonds to their own crystal, and are bonded to the other: 1 Te of Cu₂ZnSiTe₄ (from Zn to Tb).", "Alone, the slab of Cu₂ZnSiTe₄ has rearranged, moving an atom of Cu by 1.2 Å. Its bare levels are that slab's, and the work is measured against it."]}, "run_times": ["structure search with the learned potential PET-MAD and D3 (104 atoms): 241 s on 16 vCPUs (AMD EPYC).", "r²SCAN+rVV10 potentials and edges of a bulk crystal in our DFT code (8 atoms): 8 s on 16 vCPUs (AMD EPYC).", "HSE06 band edges of a bulk crystal in our DFT code (8 atoms): 17 s on 16 vCPUs (AMD EPYC).", "r²SCAN+rVV10 relaxation of a slab in our DFT code, 2 runs (64 to 104 atoms): 141 to 320 s each on 16 vCPUs (Intel Xeon).", "r²SCAN+rVV10 single point of a slab in our DFT code, 2 runs (64 to 104 atoms): 205 to 442 s each on 16 vCPUs (Intel Xeon).", "r²SCAN+rVV10 relaxation of a slab in our DFT code (40 atoms): 188 s on 16 vCPUs (Intel Xeon).", "r²SCAN+rVV10 single point of a slab in our DFT code (40 atoms): 233 s on 16 vCPUs (Intel Xeon)."]}